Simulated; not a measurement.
{"series": "incorporation of an adatom, as the strain changes (dopant: Sb; crystal: Si; face: (001)-2×1; cover: none)", "what_changes": "the strain", "about": "These values are gathered from the members' own records, and the series may have further members that aren't given here. A pair of members is compared in the methods that have both. The methods disagree on it if two put it in opposite orders, each by more than any stated margin, and it's otherwise too close to tell if one is within that margin. Signs are counted likewise. A percentage is null where the mean size is within the margin. Agreement between methods doesn't show that they're right.", "quantities": [{"quantity": "the incorporation energy, in eV", "methods_and_checks": ["Plane-wave PAW DFT on slabs in VASP 6.6.1, with no zero-point terms. A learned potential proposed the structures, r²SCAN+rVV10 converged them, and any other method is a single point on those. This sort of energy hasn't been checked against measurements. These checks, and any counts of repeated searches, are from calculations in our DFT code, another code. On our DFT code's structures for 81 cases, VASP's barriers and energies differed from that code's by a mean 0.016 eV in r²SCAN+rVV10 (1.4% of their mean size), by 0.009 eV or less in HSE06-D3(BJ) and RPBE (under 1%), and by 0.031 eV in rev-vdW-DF2 (3%). In the 38 quickest of 64 cases that were repeated whole, r²SCAN+rVV10's values differed by a median 0.013 eV (1%). But three of those searches ended with another path or site, and had values up to fourfold, or 1.5 eV, apart. RPBE has no dispersion term, so can put a state that dispersion binds, as it does a large adsorbed molecule, far too high. The methods' agreement is therefore also counted without it."], "members": [{"member": "strained by −3.0% in its plane", "r²SCAN+rVV10": -0.33, "HSE06-D3(BJ)": -0.33, "rev-vdW-DF2": -0.27, "RPBE": -0.25}, {"member": "strained by +3.0% in its plane", "note": "Its own record lists a doubt. In one of its states a bare dimer is flat, and the methods disagree on what that costs.", "r²SCAN+rVV10": -0.28, "HSE06-D3(BJ)": -0.25, "rev-vdW-DF2": -0.2, "RPBE": -0.06}], "agreement": {"margin": 0.03, "all methods but RPBE": {"on_each_member's_sign": {"agree": 2, "disagree": 0}, "on_each_pair's_order": {"agree": 1, "disagree": 0}}, "all methods": {"on_each_member's_sign": {"agree": 2, "disagree": 0}, "on_each_pair's_order": {"agree": 1, "disagree": 0}}, "HSE06-D3(BJ) against r²SCAN+rVV10": {"on_each_member's_sign": {"agree": 2, "disagree": 0}, "on_each_pair's_order": {"agree": 1, "disagree": 0}, "mean_difference": 0.015, "mean_absolute_difference_as_percent_of_the_mean_size": 4.9, "mean_absolute_difference_in_changes_between_members_as_percent_of_their_mean_size": 60.0}, "rev-vdW-DF2 against r²SCAN+rVV10": {"on_each_member's_sign": {"agree": 2, "disagree": 0}, "on_each_pair's_order": {"agree": 1, "disagree": 0}, "mean_difference": 0.07, "mean_absolute_difference_as_percent_of_the_mean_size": 23.0, "mean_absolute_difference_in_changes_between_members_as_percent_of_their_mean_size": 40.0}, "RPBE against r²SCAN+rVV10": {"on_each_member's_sign": {"agree": 2, "disagree": 0}, "on_each_pair's_order": {"agree": 1, "disagree": 0}, "mean_difference": 0.15, "mean_absolute_difference_as_percent_of_the_mean_size": 49.2, "mean_absolute_difference_in_changes_between_members_as_percent_of_their_mean_size": 280.0}}}]}